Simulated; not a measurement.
{"series": "Local modes of C_Si–O_C(+2) across hosts", "what_changes": "the host", "about": "These values are gathered from the members' own records, and the series may have further members that aren't given here. A pair of members is compared in the methods that have both. The methods disagree on it if two put it in opposite orders, each by more than any stated margin, and it's otherwise too close to tell if one is within that margin. Signs are counted likewise. A percentage is null where the mean size is within the margin. Agreement between methods doesn't show that they're right.", "quantities": [{"quantity": "the harmonic wavenumber of the highest local vibrational mode of the defect's light atoms and their neighbours, in cm⁻¹", "methods_and_checks": ["Plane-wave PAW DFT in VASP, by finite displacements, in cells of 64 to 224 sites. Each method relaxes the defect itself, on one fixed lattice. A mode counts as local only outside the host's phonon bands, so a defect with none may still vibrate faster than one whose mode lies in a gap between them. Another method's value is for the mode that is highest in r²SCAN, though it may not be that method's own highest. It's r²SCAN's value times their ratio, which may be from a smaller cell or fewer k-points. A small v is a vacancy. For modes of heavier atoms, r²SCAN passed a check against 45 measured lines in semiconductors, with none in an oxide. It found no mode for one. Its harmonic values of the rest were 2.0% off on average and 9% at worst, and its changes between defects in one host were 8% off, with the right sign in 269 of the 270 that were over 3%. HSE06 was about 2% off, and PBEsol and RPBE 3 to 4% too low."], "members": [{"member": "3C-SiC", "note": "In r²SCAN it lies 5% above the host's phonon bands, but so near them that the longest longitudinal optical waves, which the cell lacks, may reach it. The light atom with the largest share is C (52%), which is nearest to C at 1.53 Å and C at 1.53 Å.", "r²SCAN": 1013.0, "HSE06": 1043.0, "PBEsol": 1031.0, "RPBE": 1019.0}, {"member": "4H-SiC", "note": "In r²SCAN it lies 6% above the host's phonon bands. The light atom with the largest share is C (53%), which is nearest to C at 1.52 Å and C at 1.52 Å.", "r²SCAN": 1014.0, "HSE06": 1045.0, "PBEsol": 1032.0, "RPBE": 1022.0}], "agreement": {"margin": 10.0, "all methods": {"on_each_member's_sign": {"agree": 2, "disagree": 0}, "on_each_pair's_order": {"agree": 0, "disagree": 0, "too_close_to_tell": 1}}, "HSE06 against r²SCAN": {"on_each_member's_sign": {"agree": 2, "disagree": 0}, "on_each_pair's_order": {"agree": 0, "disagree": 0, "too_close_to_tell": 1}, "mean_difference": 30.5, "mean_absolute_difference_as_percent_of_the_mean_size": 3.0, "mean_absolute_difference_in_changes_between_members_as_percent_of_their_mean_size": null}, "PBEsol against r²SCAN": {"on_each_member's_sign": {"agree": 2, "disagree": 0}, "on_each_pair's_order": {"agree": 0, "disagree": 0, "too_close_to_tell": 1}, "mean_difference": 18.0, "mean_absolute_difference_as_percent_of_the_mean_size": 1.8, "mean_absolute_difference_in_changes_between_members_as_percent_of_their_mean_size": null}, "RPBE against r²SCAN": {"on_each_member's_sign": {"agree": 2, "disagree": 0}, "on_each_pair's_order": {"agree": 0, "disagree": 0, "too_close_to_tell": 1}, "mean_difference": 7.0, "mean_absolute_difference_as_percent_of_the_mean_size": 0.7, "mean_absolute_difference_in_changes_between_members_as_percent_of_their_mean_size": null}}}]}